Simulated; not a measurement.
{"formula": "KAlBr4", "space_group": "Pnna", "property": "orbital make-up of the electronic states", "method": {"name": "r²SCAN+rVV10, with Löwdin's projections of the states", "program": "our DFT code", "known_error": "In our tests on 61 crystals, our DFT code and VASP agreed within 0.05 eV on a centre and 1 point on a share nine times in ten, but another choice of orbitals often changes a share by 10 to 60% of itself, and typically moves a centre by 0.1 eV, or by 0.3 for an early metal's d and 0.7 for a metal's p."}, "notes": ["Our DFT code projects the states on free atoms' orbitals, made orthogonal by Löwdin's method, and our own script averages over energy, so counts and shares are approximate.", "A shell's centre is the mean energy of the middle 80% of its filled states, over all its element's atoms, and its marks are the means around their 10% and 90% points. Its count includes its share of the bonds, so a formally empty shell has one too.", "Energies are from the valence-band top, and states are counted down to −17 eV. A shell may have gaps between its marks, so its centre is a mean and needn't be a level. Weight in a distant band can pull a mark far out, and the centre too.", "The shares of the highest filled and the lowest empty state are means over any states that are degenerate with them. Those within 0.3 eV can differ, since a flatter band nearby can outweigh that state.", "These states are calculated without spin–orbit coupling, which would split Br 4p.", "The remaining notes are on the crystal's structure and ground state.", "The gap of a halide in r²SCAN+rVV10 is typically 25 to 35% too narrow, by our tests."], "caution": "Some of these results are doubtful; see the notes after them.", "values": {"filled_shells": {"K 3p": {"electrons_per_atom": 6.0, "centre_eV": -11.83, "lower_mark_eV": -11.9, "upper_mark_eV": -11.8}, "Al 3p": {"electrons_per_atom": 1.6, "centre_eV": null, "lower_mark_eV": null, "upper_mark_eV": -2.0}, "Br 4p": {"electrons_per_atom": 5.5, "centre_eV": -1.32, "lower_mark_eV": -3.1, "upper_mark_eV": -0.3}}, "shares_within_0.3_eV_of_the_valence_band_top_percent": {"Br 4p": 99, "the rest": 1}, "shares_within_0.3_eV_of_the_conduction_band_bottom_percent": {"Br 4p": 16, "Al 3p": 1, "the rest": 83}, "shares_of_the_highest_filled_state_percent": {"Br 4p": 100}, "shares_of_the_lowest_empty_state_percent": {"Br 4p": 13, "the rest": 87}}, "structure": {"cell": {"a": 7.622, "b": 10.12, "c": 10.104}, "sites": [["K", "4d", 0.1751, 0.25, 0.25], ["Al", "4c", 0.25, 0, 0.681], ["Br", "8e", 0.0112, 0.0458, 0.8156], ["Br", "8e", 0.1674, 0.6782, 0.9476]], "relaxed_in": "r²SCAN+rVV10", "starting_structure": "a guess, made by putting other elements into another crystal's structure, and relaxing or resizing it with learned potentials"}, "ground_state": {"method": "r²SCAN+rVV10", "program": "our DFT code", "energy_above_hull_meV_per_atom": 0, "magnetic_order": "none"}, "notes_on_the_results": {"notes": ["Part of Al 3p lies far down, among the s bands, which pull its lower mark down to −13.7 eV, and can pull its centre too, which comes out at −6.29 eV, so neither is given as a value.", "The highest energy at which K 3p holds most of the states is −11.77 eV, and the next band begins 7.10 eV above that.", "The rest of the states lies in shells that aren't named, such as most elements' outer s, or in no orbital, as between the atoms. At the conduction-band bottom it is so large that the named shells are a poor description. Most metals' empty p shells aren't projected on, so their neighbours' counts and shares take in part of that weight."]}, "run_times": {"this_property": ["Our DFT code, r²SCAN+rVV10 single point with density of states (24 atoms, 36 k-points, 288-point k-mesh for the density of states): 85 s on 16 vCPUs (Intel Xeon)."]}}